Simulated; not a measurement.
{"formula": "Ga(SO4)(OH)", "space_group": "C2/c", "property": "orbital make-up of the electronic states", "method": {"name": "r²SCAN, with Löwdin's projections of the states", "program": "our DFT code", "known_error": "In our tests on 61 crystals, our DFT code and VASP agreed within 0.05 eV on a centre and 1 point on a share nine times in ten, but another choice of orbitals often changes a share by 10 to 60% of itself, and typically moves a centre by 0.1 eV, or by 0.3 for an early metal's d and 0.7 for a metal's p."}, "notes": ["Our DFT code projects the states on free atoms' orbitals, made orthogonal by Löwdin's method, and our own script averages over energy, so counts and shares are approximate.", "A shell's centre is the mean energy of the middle 80% of its filled states, over all its element's atoms, and its marks are the means around their 10% and 90% points. Its count includes its share of the bonds, so a formally empty shell has one too.", "What a shell has below the lowest energy that is counted, as in the 2s bands of N, O and F, is left out, so its count can be short.", "Energies are from the valence-band top, and states are counted down to −12 eV, or −17 for Ga 4s. A shell may have gaps between its marks, so its centre is a mean and needn't be a level. Weight in a distant band can pull a mark far out, and the centre too.", "The shares of the highest filled and the lowest empty state are means over any states that are degenerate with them. Those within 0.3 eV can differ, since a flatter band nearby can outweigh that state.", "The remaining notes are on the crystal's structure and ground state.", "The gap in r²SCAN is typically 20 to 30% too narrow, by our tests."], "caution": "Some of these results are doubtful; see the notes after them.", "structure": {"cell": {"a": 7.291, "b": 7.135, "c": 7.161, "beta": 119.4}, "sites": [["Ga", "4a", 0, 0, 0], ["H", "4e", 0, 0.2269, 0.25], ["S", "4e", 0, 0.6175, 0.25], ["O", "4e", 0, 0.0912, 0.25], ["O", "8f", 0.0025, 0.2645, 0.9207], ["O", "8f", 0.1836, 0.4919, 0.3407]], "relaxed_in": "r²SCAN", "starting_structure": "a guess, made by putting other elements into another crystal's structure, and relaxing or resizing it with learned potentials"}, "values": {"filled_shells": {"Ga 4s": {"electrons_per_atom": 0.5, "centre_eV": -7.66, "lower_mark_eV": -10.2, "upper_mark_eV": -3.4}, "Ga 4p": {"electrons_per_atom": 0.8, "centre_eV": -5.75, "lower_mark_eV": -9.4, "upper_mark_eV": -2.5}, "H 1s": {"electrons_per_atom": 0.3, "centre_eV": -5.55, "lower_mark_eV": -6.8, "upper_mark_eV": -3.7}, "S 3p": {"electrons_per_atom": 1.2, "centre_eV": -6.41, "lower_mark_eV": -7.9, "upper_mark_eV": -3.4}, "O 2p": {"electrons_per_atom": 4.9, "centre_eV": -3.01, "lower_mark_eV": -7.4, "upper_mark_eV": -0.5}}, "shares_within_0.3_eV_of_the_valence_band_top_percent": {"O 2p": 98, "the rest": 1}, "shares_within_0.3_eV_of_the_conduction_band_bottom_percent": {"Ga 4s": 49, "O 2p": 6, "H 1s": 3, "S 3p": 2, "Ga 4p": 1, "the rest": 39}, "shares_of_the_highest_filled_state_percent": {"O 2p": 99, "the rest": 1}, "shares_of_the_lowest_empty_state_percent": {"Ga 4s": 50, "O 2p": 5, "H 1s": 3, "S 3p": 2, "the rest": 40}}, "ground_state": {"method": "r²SCAN", "program": "our DFT code", "energy_above_hull_meV_per_atom": 0, "magnetic_order": "none"}, "notes_on_the_results": {"notes": ["The rest of the states lies in shells that aren't named, such as most elements' outer s, or in no orbital, as between the atoms. At the lowest empty state it is so large that the named shells are a poor description."]}, "run_times": {"this_property": ["Our DFT code, r²SCAN single point with density of states (16 atoms, 144 k-points, 1,296-point k-mesh for the density of states): 55 s on 16 vCPUs (Intel Xeon)."]}}